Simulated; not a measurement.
{"title": "Ordered monolayers of R–PO(OH)₂ (R = phenyl) on bare hexagonal La₂O₃(0001)", "method": "Plane-wave PAW DFT in VASP 6.6.1, at 0 K with no vibrations. rev-vdW-DF2 relaxed the structures, and r²SCAN+rVV10, optB88-vdW and BEEF-vdW are single points on those. The three vdW-DFs use VASP's recommended PAW datasets at 500 eV, and r²SCAN+rVV10 harder ones at 600 eV. The single points have real-space projectors, a dipole correction and on a metal a finer mesh of k-points than the relaxations. Smearing is Gaussian, of 0.15 eV on a metal and otherwise 0.03, and energies are extrapolated to none. At each density, rigid molecules with extended chains were packed from random starts, the learned potential PET-MAD-S with D3 relaxed and varied the best of those, and DFT relaxed the lowest few. The free molecule is the lowest of up to four conformers, with its chain extended. A second search on the potential began from the lowest arrangements of the heads and their protons that it had found with ethyl tails.", "known_errors": "This kind of calculation missed our marks against measured monolayers, each of which was compared at its measured density, or else at the one with the lowest energy per molecule. For 33 layers the change of work function was off by 0.5 to 0.6 eV (69 to 87%, by the functional), mostly too negative, which is about as poor as guessing one value. Only 8 of those were measured from a clean face, and there rev-vdW-DF2 was off by 0.4 eV (56%). The tilts of 22 were off by 23° (109%), mostly too large. The thicknesses of 13 were off by 18%, and the densities of 18 by 19%, both mostly too small. The energies are unchecked. A second, harder search of 55 random layers found a packing over 0.1 eV lower for 3 of them, by up to 0.3 eV (16%). It moved their changes of work function, which depend strongly on the packing, by about 0.14 eV (12%) on average, and by up to 1.6 eV. Finer k-points moved 16 layers' energies by at most 0.02 eV (0.3% on average). The layer is a perfect crystal with at most three molecules in its cell, on a flat face. So small a cell can space the heads unevenly, which overstates a layer's crowding. A real layer has disordered chains, domains and pinholes, and may rebuild the face, as thiolates do on Cu, Ag and Au by binding adatoms. The search started from the stated form of the head, with acidic protons free to move, so another form may be lower. No barrier to forming the layer, or to its falling apart, was calculated. The energies leave out the entropy that a gas loses on binding, and any solvent, so they don't by themselves say which density forms. ", "face": {"name": "bare hexagonal La₂O₃(0001)", "made": "The slab was cut from the bulk crystal, with 2 layers of five planes, of which the lowest is held. Its back is bare and relaxed. It keeps the lattice constants of r²SCAN+rVV10, and was relaxed again in each layer's own cell."}, "molecule": {"formula": "C₆H₇O₃P", "smiles": "OP(=O)(O)c1ccccc1", "R": "phenyl"}, "equation": "R–PO(OH)₂ → RPO₃H* + H*", "notation": "* marks what is on the face, and a negative energy is downhill from the clean face and the gas. The H* is on one of the face's anions. A tilt is from the face's normal, and the thickness runs from the clean face's highest atom to each molecule's highest, both other than H, and is averaged over the cell's molecules. The change of work function is that of the vacuum level over the face, against that under the slab. It leaves out band bending.", "layers": [{"molecules_per_nm²": 4.99, "area_per_molecule_Å²": 20.0, "molecules_in_the_cell": 2, "k_points": "3×3", "energy_of_the_equation_per_molecule_eV": {"rev-vdW-DF2": -2.84, "r²SCAN+rVV10": -3.2, "optB88-vdW": -3.12, "BEEF-vdW": -2.05}, "energy_per_area_in_rev-vdW-DF2_eV_per_nm²": -14.2, "change_of_work_function_eV": {"rev-vdW-DF2": -0.41, "r²SCAN+rVV10": -0.3, "optB88-vdW": -0.39, "BEEF-vdW": -0.3}, "tilt_of_each_tail_degrees": [30, 4], "thickness_Å": 6.9, "each_molecule's_bonds_to_the_face_Å": ["O–La 2.33, O–La 2.63", "O–La 2.49, O–La 2.52, O–La 2.55, O–La 2.62, O–La 2.69, O–La 2.80, O–La 2.81"], "packings_relaxed_with_the_potential": 440, "DFT's_other_packings_above_it_eV_per_molecule": [0.02, 0.12, 0.17], "notes_on_the_results": {"doubts": ["Protons moved as it relaxed. In each cell the molecules have given 3 to the face, where by the equation they give 2. The values are of the relaxed structure.", "One of the face's La has moved by 1.4 Å under the layer, and the values include that change of the face."]}}, {"molecules_per_nm²": 3.74, "area_per_molecule_Å²": 26.7, "molecules_in_the_cell": 2, "k_points": "2×3", "energy_of_the_equation_per_molecule_eV": {"rev-vdW-DF2": -3.8, "r²SCAN+rVV10": -4.21, "optB88-vdW": -4.07, "BEEF-vdW": -3.17}, "energy_per_area_in_rev-vdW-DF2_eV_per_nm²": -14.2, "change_of_work_function_eV": {"rev-vdW-DF2": -0.26, "r²SCAN+rVV10": -0.14, "optB88-vdW": -0.24, "BEEF-vdW": -0.11}, "tilt_of_each_tail_degrees": [29, 19], "thickness_Å": 6.3, "each_molecule's_bonds_to_the_face_Å": ["O–La 2.46, O–La 2.50, O–La 2.56, O–La 2.61, O–La 2.95", "O–La 2.51, O–La 2.55, O–La 2.61, O–La 2.66, O–La 2.69, O–La 2.69, O–La 2.74"], "packings_relaxed_with_the_potential": 461, "DFT's_other_packings_above_it_eV_per_molecule": [0.2], "notes_on_the_results": {"doubts": ["Protons moved as it relaxed. In each cell the molecules have given 4 to the face, where by the equation they give 2. The values are of the relaxed structure.", "One of the face's La has moved by 1.3 Å under the layer, and the values include that change of the face."]}}, {"molecules_per_nm²": 2.99, "area_per_molecule_Å²": 33.4, "molecules_in_the_cell": 2, "k_points": "2×3", "energy_of_the_equation_per_molecule_eV": {"rev-vdW-DF2": -3.85, "r²SCAN+rVV10": -4.28, "optB88-vdW": -4.09, "BEEF-vdW": -3.3}, "energy_per_area_in_rev-vdW-DF2_eV_per_nm²": -11.5, "change_of_work_function_eV": {"rev-vdW-DF2": -0.64, "r²SCAN+rVV10": -0.55, "optB88-vdW": -0.63, "BEEF-vdW": -0.5}, "tilt_of_each_tail_degrees": [22, 19], "thickness_Å": 6.3, "each_molecule's_bonds_to_the_face_Å": ["O–La 2.47, O–La 2.53, O–La 2.65, O–La 2.75, O–La 2.83, O–La 2.89, O–La 2.93", "O–La 2.58, O–La 2.61, O–La 2.61, O–La 2.66, O–La 2.69, O–La 2.73, O–La 3.02"], "packings_relaxed_with_the_potential": 424, "DFT's_other_packings_above_it_eV_per_molecule": [0.22], "notes_on_the_results": {"doubts": ["Protons moved as it relaxed. In each cell the molecules have given 4 to the face, where by the equation they give 2. The values are of the relaxed structure.", "One of the face's La has moved by 1.3 Å under the layer, and the values include that change of the face."]}}], "between_the_densities": {"molecules_per_nm²_with_the_lowest_energy_per_molecule": {"rev-vdW-DF2": 2.99, "r²SCAN+rVV10": 2.99, "optB88-vdW": 2.99, "BEEF-vdW": 2.99}, "one_density_is_within_0.05_eV_of_the_lowest_in_every_method": true, "energy_of_each_added_molecule_eV": {"from 2.99 to 3.74 per nm²": {"rev-vdW-DF2": -3.6, "r²SCAN+rVV10": -3.9, "optB88-vdW": -4.0, "BEEF-vdW": -2.6}, "from 3.74 to 4.99 per nm²": {"rev-vdW-DF2": 0.0, "r²SCAN+rVV10": -0.2, "optB88-vdW": -0.2, "BEEF-vdW": 1.3}}, "note": "An added molecule's energy is a small difference between two layers, which magnifies their errors several times."}, "structure_of_one_layer": {"molecules_per_nm²": 3.74, "cell_Å": [[-7.857, 0.0, 0.0], [0.0, -6.805, 0.0], [0.0, 0.0, 36.0]], "atoms_Å": ["O -3.93 -2.27 1.00 held", "La -5.89 -1.14 1.60 held", "O -1.97 -3.40 3.11 held", "La -3.93 -2.27 4.59 held", "O -5.90 -1.14 5.24 held", "O -3.96 -2.30 7.01", "La -5.90 -1.14 7.71", "O -0.29 -0.11 9.11", "La -3.96 -2.27 10.90", "O -5.93 -0.64 10.39", "O -0.00 -2.27 1.00 held", "La -1.97 -1.14 1.60 held", "O -5.90 -3.40 3.11 held", "La -0.00 -2.27 4.59 held", "O -1.97 -1.14 5.24 held", "O 0.02 -2.29 7.00", "La -1.97 -1.18 7.66", "O -3.65 -0.18 9.12", "La -0.05 -2.30 10.89", "O -1.99 -0.90 11.49", "O -1.97 -5.67 1.00 held", "La -3.93 -4.54 1.60 held", "O -0.00 0.00 3.11 held", "La -1.97 -5.67 4.59 held", "O -3.93 -4.54 5.24 held", "O -1.97 -5.61 7.07", "La -3.93 -4.52 7.74", "O -5.99 -3.21 9.03", "La -1.97 -5.42 10.70", "O -4.32 -4.63 10.48", "O -5.89 -5.67 1.00 held", "La -0.00 -4.54 1.60 held", "O -3.93 0.00 3.11 held", "La -5.90 -5.67 4.59 held", "O -0.00 -4.54 5.24 held", "O -5.89 -5.66 7.10", "La 0.00 -4.51 7.74", "O -1.94 -3.17 9.29", "La -5.88 -5.61 12.01", "O 0.18 -4.63 10.79", "O -10.18 -3.44 12.37", "P -10.49 -4.47 13.53", "O -11.97 -4.85 13.54", "O -9.57 -5.67 13.24", "C -10.08 -3.68 15.10", "C -10.24 -4.40 16.29", "C -9.93 -3.80 17.51", "C -9.47 -2.48 17.55", "C -9.33 -1.75 16.37", "C -9.63 -2.35 15.14", "H -4.48 0.03 9.66", "H -10.60 -5.43 16.26", "H -10.05 -4.36 18.44", "H -9.22 -2.02 18.51", "H -8.96 -0.72 16.39", "H -9.50 -1.78 14.23", "O -7.17 -0.91 13.07", "P -5.93 -1.80 13.36", "O -6.03 -3.03 12.39", "O -4.64 -1.03 13.02", "C -5.90 -2.39 15.05", "C -5.24 -1.64 16.03", "C -5.21 -2.10 17.35", "C -5.82 -3.31 17.68", "C -6.47 -4.06 16.71", "C -6.52 -3.60 15.39", "H -1.98 -0.65 12.45", "H -4.73 -0.71 15.75", "H -4.69 -1.52 18.11", "H -5.78 -3.67 18.71", "H -6.95 -5.01 16.97", "H -7.06 -4.18 14.64", "H 0.55 -6.82 9.68", "H -5.66 -3.91 9.66"]}, "run_times": ["rev-vdW-DF2 relaxation of a molecule in VASP, with the learned potential PET-MAD-S choosing the steps, 2 runs (17 atoms): 363 to 450 s each on 32 vCPUs (AMD EPYC, Intel Xeon).", "single points of a molecule in VASP, in rev-vdW-DF2, optB88-vdW, BEEF-vdW (17 atoms): 207 s on 32 vCPUs (Intel Xeon).", "single points of a molecule in VASP, in r²SCAN+rVV10 (17 atoms): 248 s on 32 vCPUs (AMD EPYC).", "search over packings with the learned potential PET-MAD-S and D3, 33 runs (56 to 84 atoms): 517 to 1,314 s each on 32 vCPUs (AMD EPYC, Intel Xeon).", "rev-vdW-DF2 relaxation in VASP, with the learned potential PET-MAD-S choosing the steps, 8 runs (64 to 84 atoms): 706 to 1,512 s each on 32 vCPUs (AMD EPYC, Intel Xeon).", "rev-vdW-DF2 relaxation in VASP, with the learned potential PET-MAD-S choosing the steps, 6 runs (30 to 50 atoms): 453 to 4,528 s each on 16 vCPUs (AMD EPYC, Intel Xeon).", "single points in VASP, in rev-vdW-DF2, optB88-vdW, BEEF-vdW, 3 runs (64 to 84 atoms): 582 to 2,554 s each on 32 vCPUs (AMD EPYC, Intel Xeon).", "single points in VASP, in r²SCAN+rVV10, 6 runs (30 to 84 atoms): 914 to 2,697 s each on 32 vCPUs (AMD EPYC, Intel Xeon).", "single points in VASP, in rev-vdW-DF2, with spin, 3 runs (64 to 84 atoms): 487 to 1,364 s each on 32 vCPUs (AMD EPYC).", "single points in VASP, in rev-vdW-DF2, optB88-vdW, BEEF-vdW, 3 runs (30 to 50 atoms): 2,128 to 2,767 s each on 16 vCPUs (AMD EPYC, Intel Xeon)."]}